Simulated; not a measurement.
{"property": "ideal tensile strength", "host": "Rh2Si", "host_structure": "Co2Si-type", "load": "tension along [0 0 1]", "series": ["Ideal strengths of Co2Si-type Rh2Si", "The ideal strength of Co2Si-type crystals in tension along [0 0 1]"], "definition": "The crystal is stretched along [0 0 1], which is z, with its atoms and the other five stresses relaxed. The x axis is along [1 0 0]. The ideal strength is the first peak of the true stress against the engineering strain, along a path that keeps the cell's periodicity and the symmetry that the load leaves. It is an upper bound for a crystal with no defects, and real ones usually fail far below it.", "method": "r²SCAN, PBEsol and RPBE each relaxed the crystal and followed its own path, in VASP 6.6.1 (a patched build), in a cell of 12 atoms with 648 k-points and Methfessel–Paxton smearing of 0.2 eV. All values are from plane waves to 600 eV and the PAW datasets Rh_sv_GW and Si. Stresses were corrected for the basis's Pulay stress. An optimiser of ours relaxed whatever the load's symmetry leaves free, until what was left should change the stress by about 1% or 0.02 GPa, though a point, even the peak, can be some 6% high where the crystal is about to give way. The highest point was then nudged, within that symmetry, and relaxed again more tightly. A fall of under 2% or 0.12 GPa isn't counted as a peak. The peak is the highest calculated point, so its strain can be off by half a step, and its stress can be about 2% low. The runs had no spin, and at the highest stress a start from parallel moments found no lower state. r²SCAN's path was tested near its highest stress, and further back if it was unstable there. The test took the phonons by finite displacements (Phonopy), at the 2 wavevectors of a supercell of 24 atoms with 128 k-points, and long waves in every direction from the elastic constants under that stress. It misses instabilities at other wavevectors, and any that has healed by that strain. Wavevectors are in the conventional cell's reciprocal vectors. There is no spin–orbit coupling, zero-point motion or temperature.", "known_errors": "On the cases calculated so far, the main method missed its check against published measurements, most of them taken from abstracts or at second hand: the limit in tension should be at least the strength of the best whiskers, nanowires and sheets, and was 2.4 times that at the median of 31 axes. But it was over 10% below in 5, mostly fcc metals along [1 1 0], whose measurements are themselves doubtful. Over all, the order was right in 84% of the pairs whose measurements differ by over 30%. In a sample of cases, a finer k-mesh with less smearing moved most peaks by under 1%, but several metals' by up to 7%. Where a curve pauses, the mesh can also decide whether that pause counts as the first peak, and so change the value severalfold. Single points in a second code, our DFT code, on the same structures gave most peak stresses within 2%, and all over 1 GPa within 6%. A metal's first slope is less certain than its peak. ", "peak_stress_GPa": {"r2SCAN": 11.2, "PBEsol": 13.4, "RPBE": 9.83}, "agreement": "The methods span 3.57 GPa, or 31% of their mean size.", "strain_at_the_peak_percent": {"r2SCAN": 20.0, "PBEsol": 20.0, "RPBE": 20.0}, "how_the_path_ends": {"r2SCAN, PBEsol and RPBE": "The stress passes through a smooth peak."}, "earlier_instability": "In r²SCAN no tested phonon or long wave is clearly unstable at a strain of 10.0%, where the stress is 96% of its highest.", "peak_stress_over_modulus_under_this_load_r2SCAN": 0.071, "unstrained_crystal": {"space_group": "Pnma (62)", "conventional_cell_to_which_the_indices_refer": {"r2SCAN": {"a_ang": 5.464, "b_ang": 3.922, "c_ang": 7.359}, "PBEsol": {"a_ang": 5.357, "b_ang": 3.923, "c_ang": 7.401}, "RPBE": {"a_ang": 5.531, "b_ang": 3.975, "c_ang": 7.447}}, "modulus_under_this_load_from_the_elastic_constants_r2SCAN_GPa": 159, "the_same_from_a_parabola_through_the_path's_first_three_points_r2SCAN_GPa": 161, "structure_r2SCAN": {"cell_ang": [[5.464, 0.0, 0.0], [0.0, 3.922, 0.0], [0.0, 0.0, 7.359]], "atoms_ang": ["Rh 0.146 0.980 5.120", "Rh 2.586 2.941 1.440", "Rh 5.318 2.941 2.239", "Rh 2.878 0.980 5.919", "Rh 0.866 0.980 0.514", "Rh 1.866 2.941 4.193", "Rh 4.599 2.941 6.845", "Rh 3.598 0.980 3.166", "Si 3.955 0.980 0.784", "Si 4.241 2.941 4.464", "Si 1.509 2.941 6.575", "Si 1.223 0.980 2.895"]}}, "path_r2SCAN": {"columns": ["strain_percent", "stress_GPa", "energy_meV_per_atom", "volume_change_percent", "strain_along_x_percent", "strain_along_y_percent", "the_Rh–Si_bond_that_stretches_most_ang"], "rows": ["0.0 | -0.01 | 0.0 | 0.0 | 0.0 | 0.0 | 2.471", "1.0 | 1.56 | 0.6 | 0.1 | -0.7 | -0.2 | 2.493", "2.5 | 3.75 | 3.9 | 0.2 | -1.7 | -0.5 | 2.526", "5.0 | 7.08 | 14.7 | 0.7 | -2.9 | -1.2 | 2.587", "7.5 | 9.56 | 31.1 | 1.4 | -3.7 | -2.1 | 2.661", "10.0 | 10.8 | 50.8 | 2.0 | -4.3 | -3.1 | 2.761", "12.5 | 11.0 | 71.4 | 2.6 | -4.6 | -4.4 | 2.902", "15.0 | 11.0 | 91.7 | 3.3 | -5.0 | -5.5 | 3.033", "17.5 | 11.2 | 112.1 | 4.0 | -5.3 | -6.5 | 3.127", "20.0 | 11.2 | 132.3 | 4.7 | -5.7 | -7.5 | 3.199", "22.5 | 11.0 | 152.1 | 5.4 | -6.0 | -8.4 | 3.263"]}, "tests_of_stability_r2SCAN": {"columns": ["strain_percent", "lowest_phonon", "stiffness_of_the_softest_long_wave_GPa"], "rows": ["10.0 | 2.52 THz at q = (0.5, 0.5, 0) | 14.8"]}, "path_PBEsol_strain_percent_and_stress_GPa": "0.0 0.0; 1.0 1.96; 2.5 4.64; 5.0 8.35; 7.5 10.8; 10.0 11.9; 12.5 12.3; 15.0 12.8; 17.5 13.2; 20.0 13.4; 22.5 13.2; 25.0 12.7", "path_RPBE_strain_percent_and_stress_GPa": "0.0 -0.01; 1.0 1.45; 2.5 3.44; 5.0 6.3; 7.5 8.35; 10.0 9.36; 12.5 9.51; 13.8 9.52; 15.0 9.59; 17.5 9.8; 20.0 9.83; 22.5 9.67; 25.0 9.34", "at_the_highest_stress_r2SCAN": {"space_group": "Pnma (62)", "stresses_xx_yy_zz_yz_xz_xy_GPa_tension_positive": [-0.01, 0.0, 11.2, 0.0, 0.0, 0.0], "bonds_in_the_cell_with_their_lengths_unstrained_and_here_ang": ["4 Rh–Si: 2.47 to 3.20", "4 Rh–Si: 2.41 to 2.88", "4 Rh–Rh: 2.85 to 3.19", "8 Rh–Rh: 2.80 to 2.89", "4 Rh–Rh: 2.81 to 2.88", "4 Rh–Rh: 2.80 to 2.85", "8 Rh–Rh: 2.77 to 2.79", "2 more sets", "8 Rh–Si: 2.80 to 2.70", "8 Rh–Si: 2.48 to 2.35", "4 Rh–Rh: 2.85 to 2.65"], "structure": {"cell_ang": [[5.154, 0.0, 0.0], [0.0, 3.628, 0.0], [0.0, 0.0, 8.831]], "atoms_ang": ["Rh -0.020 0.907 6.305", "Rh 2.597 2.721 1.890", "Rh 5.174 2.721 2.526", "Rh 2.557 0.907 6.941", "Rh 1.002 0.907 0.500", "Rh 1.575 2.721 4.915", "Rh 4.152 2.721 8.331", "Rh 3.579 0.907 3.916", "Si 3.831 0.907 1.044", "Si 3.900 2.721 5.460", "Si 1.323 2.721 7.787", "Si 1.254 0.907 3.371"]}}, "run_times": ["r²SCAN relaxation of the crystal, in VASP (12 atoms): 3,504 s on 32 vCPUs (AMD EPYC).", "r²SCAN relaxations along the path, in VASP, 4 runs (12 atoms): 1,342 to 1,590 s each on 32 vCPUs (AMD EPYC, Intel Xeon).", "r²SCAN single point at the peak, and a trial of moments, in VASP (12 atoms): 1,388 s on 32 vCPUs (Intel Xeon).", "r²SCAN phonons and stiffness of the unstrained crystal, in VASP (24 atoms): 9,177 s on 32 vCPUs (AMD EPYC).", "r²SCAN phonons and stiffness of the strained crystal, in VASP (24 atoms): 9,711 s on 32 vCPUs (Intel Xeon).", "PBEsol relaxation of the crystal, in VASP (12 atoms): 692 s on 32 vCPUs (AMD EPYC).", "PBEsol relaxations along the path, in VASP, 3 runs (12 atoms): 520 to 1,215 s each on 32 vCPUs (AMD EPYC, Intel Xeon).", "RPBE relaxation of the crystal, in VASP (12 atoms): 520 s on 32 vCPUs (Intel Xeon).", "RPBE relaxations along the path, in VASP, 3 runs (12 atoms): 1,175 to 1,309 s each on 32 vCPUs (AMD EPYC, Intel Xeon)."]}